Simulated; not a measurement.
{"series": "Adsorption of SiH3(NSi2H6) on wurtzite ZnO(10-10)", "what_changes": "how the surface is ended", "about": "These values are gathered from the members' own records, and the series may have further members that aren't given here. A pair of members is compared in the methods that have both. The methods disagree on it if two put it in opposite orders, each by more than any stated margin, and it's otherwise too close to tell if one is within that margin. Signs are counted likewise. A percentage is null where the mean size is within the margin. Agreement between methods doesn't show that they're right.", "quantities": [{"quantity": "adsorption energy, in eV", "methods_and_checks": ["Plane-wave PAW DFT, with one adsorbate in a periodic slab's cell. A learned potential proposed the poses, r²SCAN+rVV10 relaxed the best, and the other functionals took its lowest structure, which they relaxed again on metals and left as it was elsewhere, so another form may be lower in them. Each value is for the lowest structure found in which the adsorbate stays whole, counted from the clean slab and the free adsorbate, and is negative for binding. A member that reacted in every start, or in effect in its lowest structure, is missing. Reactions weren't searched for and no barrier was calculated, so a member with no remark on a lower product may be only metastable too. Members can also differ in their cell, as each one's coverage shows, and unlike surfaces in their slab's thickness and in how fully they're ended."], "members": [{"member": "bare wurtzite ZnO(10-10)", "note": "0.7 per nm²; H partly bonded to the surface's Zn at 1.95 Å; the search also met a lower product of a reaction, at -3.57 eV in r²SCAN+rVV10; its class is unchecked against measurements", "r²SCAN+rVV10": -1.32, "rev-vdW-DF2": -1.06, "RPBE-D3": -1.34, "HSE06-D3": -1.41, "ωB97M-V": -1.23}, {"member": "fluorinated wurtzite ZnO(10-10), with 11.9 F per nm²", "note": "0.7 per nm²; N bonded to the surface's Zn at 2.09 Å, with 1 Zn–O bond of the slab opened; counted from a metastable form of the clean slab; its class is unchecked against measurements", "r²SCAN+rVV10": -0.97, "rev-vdW-DF2": -0.85, "RPBE-D3": -0.88, "HSE06-D3": -1.02, "ωB97M-V": -0.99}, {"member": "hydroxylated wurtzite ZnO(10-10), with 3.0 terminal OH, 3.0 bridging OH and 3.0 H₂O per nm²", "note": "0.7 per nm²; no bond to the surface; the search also met a lower product of a reaction, at -1.02 eV in r²SCAN+rVV10; its class is unchecked against measurements", "r²SCAN+rVV10": -0.62, "rev-vdW-DF2": -0.49, "RPBE-D3": -0.62, "HSE06-D3": -0.69, "ωB97M-V": -0.65}], "agreement": {"margin": 0.05, "all methods": {"on_each_member's_sign": {"agree": 3, "disagree": 0}, "on_each_pair's_order": {"agree": 3, "disagree": 0}}, "rev-vdW-DF2 against r²SCAN+rVV10": {"on_each_member's_sign": {"agree": 3, "disagree": 0}, "on_each_pair's_order": {"agree": 3, "disagree": 0}, "mean_difference": 0.17, "mean_absolute_difference_as_percent_of_the_mean_size": 17.5, "mean_absolute_difference_in_changes_between_members_as_percent_of_their_mean_size": 20.0}, "RPBE-D3 against r²SCAN+rVV10": {"on_each_member's_sign": {"agree": 3, "disagree": 0}, "on_each_pair's_order": {"agree": 3, "disagree": 0}, "mean_difference": 0.0233, "mean_absolute_difference_as_percent_of_the_mean_size": 3.8, "mean_absolute_difference_in_changes_between_members_as_percent_of_their_mean_size": 15.7}, "HSE06-D3 against r²SCAN+rVV10": {"on_each_member's_sign": {"agree": 3, "disagree": 0}, "on_each_pair's_order": {"agree": 3, "disagree": 0}, "mean_difference": -0.07, "mean_absolute_difference_as_percent_of_the_mean_size": 7.2, "mean_absolute_difference_in_changes_between_members_as_percent_of_their_mean_size": 5.7}, "ωB97M-V against r²SCAN+rVV10": {"on_each_member's_sign": {"agree": 3, "disagree": 0}, "on_each_pair's_order": {"agree": 3, "disagree": 0}, "mean_difference": 0.0133, "mean_absolute_difference_as_percent_of_the_mean_size": 4.8, "mean_absolute_difference_in_changes_between_members_as_percent_of_their_mean_size": 17.1}}}]}